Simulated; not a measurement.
{"formula": "Gd2Ti4O11", "space_group": "C2/c", "property": "altermagnetism and spin splitting", "method": {"name": "r²SCAN", "program": "dft", "known_error": "Its classing of a given order agreed with a second analysis for all 137 antiferromagnets in our tests, so it is as sure as the calculated order and structure."}, "notes": ["These values belong to the calculated collinear order, which may well not be the real one, and another order would have others.", "The remaining notes are on the crystal's structure and ground state.", "In a wide-gap oxide of Ti, V, Nb, Ta, Mo or W, the gap in r²SCAN is typically 0 to 15% below the measured edge of absorption, by our tests.", "r²SCAN can choose the wrong magnetic order, or give one to a crystal that really has none."], "caution": "Some of these results are doubtful; see the notes after them.", "structure": {"cell": {"a": 13.386, "b": 5.061, "c": 12.59, "beta": 108.87}, "sites": [["Gd", "8f", 0.1976, 0.0072, 0.094], ["Ti", "8f", 0.0305, 0.4478, 0.9026], ["Ti", "8f", 0.1123, 0.0589, 0.3096], ["O", "4e", 0, 0.3474, 0.25], ["O", "8f", 0.0461, 0.1393, 0.667], ["O", "8f", 0.0689, 0.3473, 0.0564], ["O", "8f", 0.14, 0.2745, 0.4416], ["O", "8f", 0.1607, 0.2327, 0.9024], ["O", "8f", 0.2213, 0.1762, 0.2758]], "relaxed_in": "r²SCAN", "starting_structure": "a guess, made by putting other elements into another crystal's structure, and relaxing or resizing it with learned potentials"}, "values": {"is_altermagnet": false, "largest_spin_moment_within_a_sphere_μB": 6.86, "best_other_order_less_best_altermagnet_meV_per_magnetic_atom": -0.2}, "ground_state": {"method": "r²SCAN", "program": "dft", "energy_above_hull_meV_per_atom": 0, "magnetic_order": "antiferromagnetic", "kind_of_order_is_decided_in_this_method": false}, "notes_on_the_results": {"notes": ["In the calculated order, spins are opposed in all of the Gd–Gd pairs at 3.97 Å and in all at 4.06 Å. The real crystal's pattern can be another.", "It isn't an altermagnet, since an inversion takes one spin's atoms to the other's, which makes the two spins' bands the same at every k-point. Of the orders that were searched, the best altermagnet lies within 0.5 meV per Gd of it, which is too close to rank. That compares the best order of each sort on the structure and k-points of the search's rougher runs, and so leaves out what each gains by relaxing.", "The remaining notes are on the crystal's structure and ground state.", "The magnetic order is undecided, since the lowest states are too close to rank with confidence."]}}